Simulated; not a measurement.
{"film": "amorphous InGaZnO₄", "defect": "one H in an oxygen vacancy", "series": "Single H atoms in oxygen vacancies in amorphous InGaZnO₄, from site to site", "method": "Plane-wave PAW DFT in our DFT code, at the one k-point (¼, ¼, ¼) and at the film's own fixed lattice. r²SCAN found the structures, with the middle of a smooth cutoff at 330 eV in the searches and then at 540 eV. HSE06, DD-PBE0 and HISS are single points at those structures, at 510 eV. DD-PBE0 has 1/ε∞ = 0.276 of exact exchange, by the film's calculated ε∞, and HISS is a double range-separated hybrid. An even number of electrons was relaxed without spin, and then tested for a lower magnetic state in r²SCAN, but in the hybrids only at saddles with a narrow gap. \"HSE06, relaxed\" is no single point, but has each structure converged again in HSE06. At each charge DFT relaxed starting structures about the site, and for a full shell that stayed there a learned potential proposed more. The lowest form at the site was taken, which needn't be the lowest in the cell. Where hops were searched, it then settled, step by step, into any lower minimum that it reaches with its electrons kept, either over less than 0.2 eV or, if that minimum is no hop away, by a way no higher than its lowest hop. Values are for the settled form unless they say otherwise. Only forms with the H on metal were searched, and a hydroxyl beside trapped electrons may lie lower. Further electrons count as the defect's if a metal within 4.2 Å of the H has a good share of them, so their trap may be a new bond beside it. Some starts at −1 moved metals or an O by 1 to 3 Å to make room for one, and how fast such a form arises is unknown. The learned potential followed up only the first round of those starts, and only where that gave a new or lower form. A hop moves an O or H by over 1.5 Å to another site, or changes what an H is bonded to. It keeps any trapped electrons at every minimum and saddle on its way, and in r²SCAN has a barrier back of at least 0.15 eV. Its barrier is r²SCAN's highest saddle over the start, with no zero-point energy or correction for images. Where it has several, those within 0.1 eV of that one were tested too, and some lower ones, as where its prefactor is large. Its rate adds the waiting time over any of them that lengthens the wait by a quarter or more in some method. An untested one may still be the slowest. A rate is along that one way, and counts no time in any minimum but the start. A hop's end may fall further. A single hop may be undone, so these aren't the activation energies of diffusion. Climbing-image nudged elastic bands (NEBs) ran towards the likeliest neighbouring minima. A saddle was sought at each hump, and any that converged was relaxed down both sides, until saddles, or NEBs with no hump, joined the two ends, or a few rounds had run. The lowest hops found are given, with each sort of end in turn. Rates are from harmonic transition-state theory with quantum modes and no thermal expansion, times Skodje and Truhlar's tunnelling factor for a parabolic barrier. A prefactor is one saddle's rate divided by exp(−barrier/kT), so it includes the zero-point energy, which the barrier leaves out. Every method's rate has r²SCAN's prefactor, in which any other mode within 15 cm⁻¹ of zero counts as 15. The modes are the whole cell's, at the lower cutoff. Structures and charges are r²SCAN's. In, Ga and Zn count as bonded to O within 2.65, 2.35 and 2.5 Å, and to H within 2.45, 2.2 and 2.25. A bond to O is broken or made if it passes that by 0.15 Å on both sides. Coordinates are in Å from the O, the vacant site, the H or the middle of two H.", "film's_making": "The film is modelled by 8 cubic, periodic and stoichiometric cells of 168 atoms, with no surface and no hydrogen of their own. A learned potential cooled each from a melt, at 10 K/ps from 1,900 to 700 K, at no pressure. r²SCAN relaxed the cells to zero pressure, though a cube keeps a shear stress of about 1 GPa, and aged them: it put a vacancy (neutral, and +2) or a proton at each O, or a hydride beside each metal atom, relaxed, undid that and relaxed again, and kept any form that was over 0.04 eV lower with no O–O or metal–metal bond. A wider search can still find lower ones. A sputtered or ALD film isn't made so, and its structure may differ.", "known_errors": "At 34 sites r²SCAN's search was repeated with twice the effort and another seed. Of their 50 lowest barriers, 37 stayed within 0.05 eV. The rest moved by a median of 24%, and three several-fold, mostly as the defect began in another form. At the full cutoff and with opposite finite differences, 12 hops' r²SCAN prefactors moved by 0.08 of a decade (root mean square; 20%), but the harmonic approximation itself wasn't tested. Converged again in cells eight times as large, in r²SCAN at the lower cutoff, 61 barriers moved by 0.10 eV (root mean square; 12% of their mean), and most where the defect rearranges the film widely. Nine more had saddles whose filled level lay over r²SCAN's conduction edge or within 0.3 eV of it, and at least four of those ionised. Even with their electrons kept at the defect, the nine fell by 25% on average (17% in HSE06 at those structures), and two by over 75%. At the same structures, 31 r²SCAN barriers differed in VASP by 0.05 eV (root mean square; 6%). Against the RPA at the same structures, 36 barriers of defects with H were on average 12% lower in r²SCAN, and 7 to 8% in HSE06 and DD-PBE0, while HISS's scattered by 12%. For 24 of bare vacancies, the root mean square difference was 5% in HSE06 and DD-PBE0, 10% in r²SCAN and 14% in HISS.", "lab_check": "We found no measured barrier or rate that is known to be this defect's, so these values are unchecked. Models of films' anneals and transistors' drift that were built on like calculations have missed their tests against measurements.", "cell": {"atoms": "In24 Ga24 Zn24 O96", "side_Å": 12.93, "film's_density_g/cm³": 5.84}, "site": "cell 2, site 148 (In2GaZn), an O that was chosen at random, apart from its cell's others", "charges": [{"charge": "+1", "start": {"vacant_O_site_in_the_perfect_film": {"its_metals_(and_how_many_O_each_has)": "Ga at 1.90 Å (5 O), Zn at 2.13 Å (6 O), In at 2.18 Å (6 O), In at 2.25 Å (6 O)", "Bader_charge_e": -1.31, "electron's_potential_energy_over_the_mean_at_O_eV": -0.01}, "hydrogen_is": "H on metal", "hydrogen": [{"nearest_O_Å": 2.501, "its_metals": "Ga at 1.67 Å (4 O), In at 2.17 Å (5 O)", "Bader_charge_e": -0.48}]}, "search": "62 relaxations at neighbouring places, 76 NEBs and 96 saddles", "hops": [{"hop": "from H on metal to a hydroxyl", "saddles_on_the_way": 5, "H_moves_Å": [2.61], "film's_change": {"furthest_move": "O by 1.18 Å", "move_over_0.5_Å": "8 O, 4 Zn, 2 Ga and 1 In", "bonds_broken": "3 In–O, 2 Ga–O and 5 Zn–O", "bonds_made": "1 In–O, 4 Ga–O and 4 Zn–O"}, "saddle": {"its_unstable_mode_moves_most": "H", "hydrogen": [{"nearest_O_Å": 1.42, "next_O_Å": 2.87, "between_those_O_Å": 3.19, "nearest_O's_metals": "Ga at 1.93 Å (5 O), Zn at 2.07 Å (4 O), In at 2.22 Å (5 O)", "its_metals": "Zn at 1.94 Å (4 O), In at 2.05 Å (4 O)", "Bader_charge_e": 0.03}], "atoms_within_3.5_Å_of_the_moving_H_xyz": "H 0.00 0.00 0.00; O -0.57 1.23 -0.43; Zn -1.26 -0.47 -1.39; In -0.01 -1.87 0.83; O -2.60 -1.21 -0.09; Ga 0.17 2.36 -1.81; Zn -2.75 -0.01 1.46; O 3.08 0.38 -0.28; O -1.41 -1.34 2.51; In -0.98 2.97 0.89; O 1.29 -1.76 2.53; O -0.58 -1.81 -2.76; O 2.07 1.84 2.03; O 1.96 1.99 -2.04; O -0.58 1.27 -3.16; O -2.21 1.68 2.09; Zn 2.10 0.06 2.78", "imaginary_wavenumber_cm⁻¹": 1275}, "end": {"hydrogen_is": "a hydroxyl", "hydrogen": [{"nearest_O_Å": 0.973, "next_O_Å": 2.75, "between_those_O_Å": 2.68, "nearest_O's_metals": "Ga at 1.99 Å (5 O), Zn at 2.15 Å (4 O), In at 2.39 Å (5 O)", "Bader_charge_e": 0.56}], "trapped_electrons": {"of_the_highest_filled_level": "In with 4 O has 25% (and gains 0.82 e), Zn with 4 O has 11% (and gains 0.25 e)", "closest_of_those_metals": "In–Zn at 2.72 Å, against 3.08 in the perfect film"}}, "end_over_the_start_eV": {"r²SCAN": 0.21, "HSE06": 0.06, "DD-PBE0": 0.07, "HISS": 0.16, "HSE06, relaxed": 0.05}, "barrier_eV": {"r²SCAN": 1.14, "HSE06": 1.09, "DD-PBE0": 1.11, "HISS": 1.26, "HSE06, relaxed": 1.09}, "barrier's_range_across_methods": {"eV": 0.17, "percent_of_their_mean": 15}, "zero-point_change_eV": -0.06, "rates": {"100 °C": {"prefactor_THz": 140.0, "log10_of_the_rate_per_second": {"r²SCAN": -1.3, "HSE06": -0.5, "DD-PBE0": -0.8, "HISS": -2.9, "HSE06, relaxed": -0.6}, "range_in_decades": 2.3, "H's_rate_over_D's": 4.3}, "250 °C": {"prefactor_THz": 46.0, "log10_of_the_rate_per_second": {"r²SCAN": 2.7, "HSE06": 3.2, "DD-PBE0": 3.0, "HISS": 1.5, "HSE06, relaxed": 3.2}, "range_in_decades": 1.7, "H's_rate_over_D's": 2.3}, "400 °C": {"prefactor_THz": 31.0, "log10_of_the_rate_per_second": {"r²SCAN": 5.0, "HSE06": 5.4, "DD-PBE0": 5.2, "HISS": 4.1, "HSE06, relaxed": 5.3}, "range_in_decades": 1.3, "H's_rate_over_D's": 1.9}}}, {"hop": "from H on metal to a hydroxyl", "saddles_on_the_way": 4, "H_moves_Å": [2.9], "film's_change": {"furthest_move": "O by 1.02 Å", "move_over_0.5_Å": "5 O, 3 Zn and 1 In", "bonds_broken": "2 In–O and 4 Zn–O", "bonds_made": "1 In–O, 1 Ga–O and 1 Zn–O"}, "saddle": {"its_unstable_mode_moves_most": "H", "hydrogen": [{"nearest_O_Å": 1.448, "next_O_Å": 2.64, "between_those_O_Å": 3.21, "nearest_O's_metals": "Zn at 1.92 Å (4 O), Zn at 2.04 Å (4 O), In at 2.13 Å (5 O)", "its_metals": "Zn at 1.77 Å (3 O), In at 2.10 Å (4 O)", "Bader_charge_e": -0.05}], "atoms_within_3.5_Å_of_the_moving_H_xyz": "H 0.00 0.00 0.00; O -0.13 -0.38 -1.39; Zn -0.92 1.46 0.37; In 0.36 -0.37 2.04; In 1.81 -1.23 -1.13; O 1.56 -1.96 0.83; O -2.28 0.49 1.46; Zn 0.45 1.20 -2.55; Zn -1.53 -1.62 -1.84; O 2.29 0.79 -1.82; O -2.41 1.71 -0.90; O -1.77 -2.73 0.04; O -0.44 3.21 0.86; O -0.72 -2.18 2.45; O -0.12 2.88 -1.79; In -2.69 -1.58 1.48", "imaginary_wavenumber_cm⁻¹": 1174}, "end": {"hydrogen_is": "a hydroxyl", "hydrogen": [{"nearest_O_Å": 0.973, "next_O_Å": 2.31, "between_those_O_Å": 3.01, "nearest_O's_metals": "Zn at 1.98 Å (4 O), Zn at 2.14 Å (4 O), In at 2.20 Å (5 O)", "Bader_charge_e": 0.55}], "trapped_electrons": {"of_the_highest_filled_level": "In with 4 O has 21% (and gains 0.75 e), Zn with 3 O has 16% (and gains 0.46 e)", "closest_of_those_metals": "In–Zn at 2.63 Å, against 3.08 in the perfect film"}}, "end_over_the_start_eV": {"r²SCAN": 0.66, "HSE06": 0.62, "DD-PBE0": 0.65, "HISS": 0.82, "HSE06, relaxed": 0.59}, "barrier_eV": {"r²SCAN": 1.55, "HSE06": 1.61, "DD-PBE0": 1.66, "HISS": 1.88, "HSE06, relaxed": 1.59}, "barrier's_range_across_methods": {"eV": 0.34, "percent_of_their_mean": 20}, "zero-point_change_eV": -0.09, "rates": {"100 °C": {"prefactor_THz": 2800.0, "log10_of_the_rate_per_second": {"r²SCAN": -5.4, "HSE06": -6.3, "DD-PBE0": -7.0, "HISS": -10.0, "HSE06, relaxed": -6.0}, "range_in_decades": 4.6, "H's_rate_over_D's": 3.2}, "250 °C": {"prefactor_THz": 1100.0, "log10_of_the_rate_per_second": {"r²SCAN": 0.1, "HSE06": -0.5, "DD-PBE0": -1.0, "HISS": -3.1, "HSE06, relaxed": -0.3}, "range_in_decades": 3.2, "H's_rate_over_D's": 2.0}, "400 °C": {"prefactor_THz": 750.0, "log10_of_the_rate_per_second": {"r²SCAN": 3.3, "HSE06": 2.8, "DD-PBE0": 2.4, "HISS": 0.8, "HSE06, relaxed": 3.0}, "range_in_decades": 2.5, "H's_rate_over_D's": 1.7}}}, {"hop": "H moves among the metals", "saddles_on_the_way": 3, "H_moves_Å": [3.13], "film's_change": {"furthest_move": "O by 1.04 Å", "move_over_0.5_Å": "6 O, 1 Ga, 1 Zn and 1 In", "bonds_broken": "1 In–O and 3 Zn–O", "bonds_made": "1 In–O, 2 Ga–O and 2 Zn–O"}, "saddle": {"its_unstable_mode_moves_most": "H", "hydrogen": [{"nearest_O_Å": 2.419, "its_metals": "Zn at 1.62 Å (3 O)", "Bader_charge_e": -0.42}], "atoms_within_3.5_Å_of_the_moving_H_xyz": "H 0.00 0.00 0.00; Zn 0.04 0.96 1.31; O 0.97 1.92 -1.11; O -1.25 -0.75 1.95; In 2.54 0.74 -0.72; In -2.61 -1.06 0.41; O -1.52 -2.32 -1.10; O -0.38 2.90 1.24; O 2.74 -1.37 -0.96; O 1.42 1.01 2.70; Ga 0.48 1.59 -2.83; Zn -0.29 -2.49 2.19", "imaginary_wavenumber_cm⁻¹": 302}, "end": {"hydrogen_is": "H on metal", "hydrogen": [{"nearest_O_Å": 2.493, "its_metals": "Zn at 1.70 Å (3 O), In at 1.96 Å (4 O)", "Bader_charge_e": -0.46}]}, "end_over_the_start_eV": {"r²SCAN": 1.31, "HSE06": 1.35, "DD-PBE0": 1.37, "HISS": 1.5, "HSE06, relaxed": 1.34}, "barrier_eV": {"r²SCAN": 1.64, "HSE06": 1.67, "DD-PBE0": 1.67, "HISS": 1.77, "HSE06, relaxed": 1.66}, "barrier's_range_across_methods": {"eV": 0.13, "percent_of_their_mean": 8}, "zero-point_change_eV": -0.05, "rates": {"100 °C": {"prefactor_THz": 100.0, "log10_of_the_rate_per_second": {"r²SCAN": -8.2, "HSE06": -8.5, "DD-PBE0": -8.6, "HISS": -9.9, "HSE06, relaxed": -8.4}, "range_in_decades": 1.8, "H's_rate_over_D's": 1.6}, "250 °C": {"prefactor_THz": 86.0, "log10_of_the_rate_per_second": {"r²SCAN": -1.9, "HSE06": -2.1, "DD-PBE0": -2.2, "HISS": -3.1, "HSE06, relaxed": -2.1}, "range_in_decades": 1.3, "H's_rate_over_D's": 1.4}, "400 °C": {"prefactor_THz": 80.0, "log10_of_the_rate_per_second": {"r²SCAN": 1.6, "HSE06": 1.4, "DD-PBE0": 1.4, "HISS": 0.6, "HSE06, relaxed": 1.5}, "range_in_decades": 1.0, "H's_rate_over_D's": 1.4}}}], "notes": ["The search ended while the defect was still finding lower forms, so few of this one's hops were tried."]}], "note_on_the_runs": "A run of rough relaxations has up to four, with the time of all and the steps of the longest.", "run_times": ["rough r²SCAN relaxations of a search, in our DFT code, 16 runs (168 atoms): 241 to 533 s each on 8 vCPUs (AMD EPYC, Intel Xeon).", "rough r²SCAN bands, with their saddles and descents, in our DFT code, 76 runs (168 atoms): 70 to 3,769 s each on 8 vCPUs (AMD EPYC, AMD EPYC 9755, Intel Xeon).", "rough r²SCAN relaxations of a search, in our DFT code, 8 runs (168 atoms): 760 to 1,508 s each on 4 vCPUs (AMD EPYC 9755).", "r²SCAN saddle search and single point, in our DFT code, 3 runs (168 atoms): 217 to 360 s each on 8 vCPUs (AMD EPYC, AMD EPYC 9755).", "single points in HSE06, DD-PBE0, HISS, with the search for lower states, in our DFT code, 3 runs (168 atoms): 39 to 40 s each on one H100.", "HSE06 saddle search and single point, in our DFT code, 3 runs (168 atoms): 29 to 65 s each on one H100.", "r²SCAN relaxation and single point, in our DFT code, 3 runs (168 atoms): 212 to 326 s each on 8 vCPUs (AMD EPYC, AMD EPYC 9755).", "HSE06 relaxation and single point, in our DFT code (168 atoms): 24 s on one H100.", "the whole cell's rough r²SCAN force constants, by finite differences, in our DFT code, 3 runs (168 atoms): 181 to 195 s each on one H100.", "single points in HSE06, DD-PBE0, HISS, with the search for lower states, in our DFT code, 3 runs (168 atoms): 39 to 41 s each on one H200.", "HSE06 relaxation and single point, in our DFT code, 2 runs (168 atoms): 24 to 25 s each on one H200.", "the whole cell's rough r²SCAN force constants, by finite differences, in our DFT code (168 atoms): 196 s on one H200."]}